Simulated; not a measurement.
{"formula": "AcSiBO5", "space_group": "P3_121", "property": "orbital make-up of the electronic states", "method": {"name": "r²SCAN, with Löwdin's projections of the states", "program": "our DFT code", "known_error": "In our tests on 61 crystals, our DFT code and VASP agreed within 0.05 eV on a centre and 1 point on a share nine times in ten, but another choice of orbitals often changes a share by 10 to 60% of itself, and typically moves a centre by 0.1 eV, or by 0.3 for an early metal's d and 0.7 for a metal's p."}, "notes": ["Our DFT code projects the states on free atoms' orbitals, made orthogonal by Löwdin's method, and our own script averages over energy, so counts and shares are approximate.", "A shell's centre is the mean energy of the middle 80% of its filled states, over all its element's atoms, and its marks are the means around their 10% and 90% points. Its count includes its share of the bonds, so a formally empty shell has one too.", "What a shell has below the lowest energy that is counted, as in the 2s bands of N, O and F, is left out, so its count can be short.", "Energies are from the valence-band top, and states are counted down to −12 eV. A shell may have gaps between its marks, so its centre is a mean and needn't be a level. Weight in a distant band can pull a mark far out, and the centre too.", "The shares of the highest filled and the lowest empty state are means over any states that are degenerate with them. Those within 0.3 eV can differ, since a flatter band nearby can outweigh that state.", "The d shell of Ac is wide enough to take in part of the neighbours' states, so its weight in the filled states can be too high.", "The f shell of Ac is empty in the free atom, so its count is mixed in from other states, and its weight in the filled states depends much on the projection.", "r²SCAN puts the empty f levels of Ac too low, so their share of the lowest empty states can be too high.", "The values leave out spin–orbit coupling.", "The remaining notes are on the crystal's structure and ground state.", "The gap in r²SCAN is typically 20 to 30% too narrow, by our tests."], "caution": "Some of these results are doubtful; see the notes after them.", "values": {"filled_shells": {"Ac 6d": {"electrons_per_atom": 1.0, "centre_eV": -2.84, "lower_mark_eV": -5.3, "upper_mark_eV": -1.2}, "Ac 5f": {"electrons_per_atom": 0.4, "centre_eV": -2.28, "lower_mark_eV": -5.4, "upper_mark_eV": -0.7}, "Si 3p": {"electrons_per_atom": 0.9, "centre_eV": -4.2, "lower_mark_eV": -7.2, "upper_mark_eV": -1.9}, "B 2p": {"electrons_per_atom": 1.0, "centre_eV": -5.98, "lower_mark_eV": -7.7, "upper_mark_eV": -3.1}, "O 2p": {"electrons_per_atom": 4.9, "centre_eV": -2.81, "lower_mark_eV": -6.7, "upper_mark_eV": -0.8}}, "shares_within_0.3_eV_of_the_valence_band_top_percent": {"O 2p": 95, "Ac 6d": 1, "Ac 5f": 1, "the rest": 2}, "shares_within_0.3_eV_of_the_conduction_band_bottom_percent": {"O 2p": 3, "Ac 5f": 3, "Ac 6d": 2, "Si 3p": 1, "the rest": 90}, "shares_of_the_highest_filled_state_percent": {"O 2p": 96, "Ac 5f": 2, "Ac 6d": 1, "the rest": 1}, "shares_of_the_lowest_empty_state_percent": {"Ac 5f": 2, "Ac 6d": 1, "O 2p": 1, "Si 3p": 1, "the rest": 94}}, "structure": {"cell": {"a": 6.989, "c": 6.886}, "sites": [["Ac", "3a", 0.395, 0, "1/3"], ["Si", "3b", 0.4086, 0, "5/6"], ["B", "3a", 0.8936, 0, "1/3"], ["O", "3b", 0.9633, 0, "5/6"], ["O", "6c", 0.1377, 0.5949, 0.3253], ["O", "6c", 0.1483, 0.3359, 0.029]], "relaxed_in": "r²SCAN", "starting_structure": "a guess, made by putting other elements into another crystal's structure, and relaxing or resizing it with learned potentials"}, "ground_state": {"method": "r²SCAN", "program": "our DFT code", "energy_above_hull_meV_per_atom": 0, "magnetic_order": "none"}, "notes_on_the_results": {"notes": ["The rest of the states lies in shells that aren't named, such as most elements' outer s, or in no orbital, as between the atoms. At the conduction-band bottom it is so large that the named shells are a poor description. Most metals' empty p shells aren't projected on, so their neighbours' counts and shares take in part of that weight."]}, "run_times": {"this_property": ["Our DFT code, r²SCAN single point with density of states (24 atoms, 4×4×4 k-mesh, 648-point k-mesh for the density of states): 53 s on 16 vCPUs (Intel Xeon)."]}}